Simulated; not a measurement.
{"formula": "LiRaPo2", "space_group": "P4/nmm", "property": "orbital make-up of the electronic states", "method": {"name": "r²SCAN+rVV10, with Löwdin's projections of the states", "program": "our DFT code", "known_error": "In our tests on 61 crystals, our DFT code and VASP agreed within 0.05 eV on a centre and 1 point on a share nine times in ten, but another choice of orbitals often changes a share by 10 to 60% of itself, and typically moves a centre by 0.1 eV, or by 0.3 for an early metal's d and 0.7 for a metal's p."}, "notes": ["Our DFT code projects the states on free atoms' orbitals, made orthogonal by Löwdin's method, and our own script averages over energy, so counts and shares are approximate.", "A shell's centre is the mean energy of the middle 80% of its filled states, over all its element's atoms, and its marks are the means around their 10% and 90% points. Its count includes its share of the bonds, so a formally empty shell has one too.", "Energies are from the Fermi level, and states are counted down to −17 eV. A shell may have gaps between its marks, so its centre is a mean and needn't be a level. Weight in a distant band can pull a mark far out, and the centre too.", "Densities of states are of both spins, and are converged to about 5%, except beside narrow peaks and in dips. Those at the Fermi level are averaged over about 0.1 eV, so beside a steep edge they take in its tail.", "The rest of the states lies in shells that aren't named, such as most elements' outer s, or in no orbital, as between the atoms. Most metals' empty p shells aren't projected on, so their neighbours' counts and shares take in part of that weight.", "The empty d shell of Ra is projected on for the shares, and not for the counts.", "The d shell of Ra is wide enough to take in part of the neighbours' states, so its weight at the Fermi level can be too high.", "These states are calculated without spin–orbit coupling, which would split Po 6p.", "The remaining notes are on the crystal's structure and ground state.", "Nearly all the compounds of Po and Ra from which the hull is built are copies of like elements' compounds, so a missing competing phase is likelier than usual."], "values": {"filled_shells": {"Po 6p": {"electrons_per_atom": 5.0, "centre_eV": -3.08, "lower_mark_eV": -4.4, "upper_mark_eV": -1.8}}, "states_at_the_fermi_level_per_eV_per_atom": 0.12, "mean_states_per_eV_per_atom_in_ranges_from_the_fermi_level": {"−1.5 to 0 eV": 0.12, "−0.3 to 0 eV": 0.12, "0 to 0.3 eV": 0.12, "0 to 1.5 eV": 0.31}, "shares_at_the_fermi_level_percent": {"Po 6p": 81, "Ra 6d": 11, "the rest": 8}, "states_at_the_fermi_level_per_eV_per_atom_of_its_element": {"Ra 6d": 0.053, "Po 6p": 0.19}}, "structure": {"origin_choice": 2, "cell": {"a": 4.912, "c": 11.771}, "sites": [["Li", "2a", 0.75, 0.25, 0], ["Ra", "2c", 0.25, 0.25, 0.2706], ["Po", "2b", 0.75, 0.25, 0.5], ["Po", "2c", 0.25, 0.25, 0.865]], "relaxed_in": "r²SCAN+rVV10", "starting_structure": "a guess, made by putting other elements into another crystal's structure, with its cell estimated from like compounds, by learned potentials and a fit to DFT's volumes"}, "ground_state": {"method": "r²SCAN+rVV10", "program": "our DFT code", "energy_above_hull_meV_per_atom": 23, "magnetic_order": "none"}, "notes_on_the_results": {"notes": ["Within 1.5 eV of the Fermi level the density of states, per eV and atom and averaged over about 0.1 eV, is highest (0.92) at the upper end of that range. Within 1.5 eV of the Fermi level it is lowest (0.12) at −0.80 eV."]}, "run_times": {"this_property": ["Our DFT code, r²SCAN+rVV10 single point with density of states, 2 runs (8 atoms, 147 k-points, 1,176-point k-mesh for the density of states): 29 to 40 s each on 16 vCPUs (Intel Xeon).", "Of these, the runs added for the analysis of the shells (methods run: r²SCAN+rVV10) used 11 vCPU-minutes.", "Of these, the runs added for the analysis of the Fermi level (methods run: r²SCAN+rVV10) used 7.7 vCPU-minutes.", "A calculation may also rest on runs that weren't added for it."]}}